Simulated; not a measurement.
{"material": "P-6m2 MoP(10-10) on Ia-3 La₂O₃(110)", "family": "metals on semiconductors and insulators", "design": {"substrate": "La2O3 Ia-3", "film": "MoP", "fit": 1}, "method": "One abrupt interface between two stoichiometric slabs in vacuum, at 0 K, with the film strained to the substrate. Indices are on the axes of each space group's standard setting. Each crystal was relaxed beforehand in r²SCAN+rVV10 in VASP. The learned potential PET-MAD ranked its faces and endings, and with D3 chose the arrangement, and but for magnetic metals and some other magnets set the film's thinning and inner displacements and each slab's far face, which DFT holds as they are. r²SCAN+rVV10 in our DFT code (PAW, 480 eV, dipole correction) relaxed up to 6 Å on each side of the interface, and the same atoms of each slab alone, for up to three pairs of endings. The values are those of the pair with the highest work of separation less the cost of its two cuts, which is the potential's less what the bare slabs gain in DFT. Band edges are those of the unstrained bulk crystals in HSE06, plus any spin–orbit shift from r²SCAN in VASP, lined up by the atoms' potentials in each slab's middle, and followed to the interface along any field there.", "check_against_measurements": {"summary": "The barriers were compared with published measurements on 249 pairs, whatever face was measured and with a pair's two barriers related by its measured gap, and were 0.45 eV off for electrons and 0.53 for holes (root mean square), with the largest misses on wide gaps. Their differences between two substrates under one metal beat predicting none, though for electrons only narrowly without the gaps of over 5 eV, but those between two metals on one substrate didn't: they were 0.44 eV off against 0.38, though 70% of those measured at 0.2 eV or more had the right sign. The works were compared with those of 62 pairs, mostly from liquid drops on ceramics or glass and then raised by 28% (the median by which the solid metals' calculated surface energies exceed their liquids' measured surface tensions), and were 0.76 J/m² too high on average, most of all on nitrides, SiC and diamond, and their differences were worse than predicting none (1.04 against 0.54 J/m²). The dipole is unchecked. Where two metals' barriers were calculated to differ by 0.65 eV or more, the measured difference was typically a third of that, so a ranking of metals is the calculation's, and may not hold in real contacts. The 25 electron barriers that were calculated at 0.6 eV or less, with 1.5 eV or more for holes, were 0.5 eV too low on average. About a fifth of the library was added after this comparison: most of its magnets, ordered alloys and semimetals, every crystal of over 24 atoms, and those with Pr, Nd or a noble gas. Eleven electron barriers with those metals, seven of them Cr's, were then 0.77 eV off, or 0.43 without Cr on BN, which was 2.2 eV too low. Three more were stopped unfinished.", "properties": {"electron barrier": {"bar": "missed, with an error in a change of substrate of 0.63 eV, against a bar of 0.40 and 1.31 for predicting no change", "least_change_taken_as_resolved": "0.65 eV"}, "hole barrier": {"bar": "missed, with an error in a change of substrate of 0.80 eV, against a bar of 0.40 and 1.71 for predicting no change", "least_change_taken_as_resolved": "0.8 eV"}}, "failed": {"a barrier's change between two metals on one substrate": "an error of 0.44 eV, against a bar of 0.40 and 0.38 for predicting no change", "work of separation": "an error in a change of 1.04 J/m², against a bar of 0.45 and 0.54 for predicting no change"}}, "known_limit": "Against measurements of liquid metals on crystals with a gap, this method's works of separation did worse than predicting no change. They are those of ideal, clean faces, and can be many times the measured ones, above all on diamond, SiC and nitrides.", "warnings": ["Only those faces of La₂O₃ that have small cells were tried, so it may have one of lower energy.", "Nothing tests how far the two crystals would react in time, or whether this interface could be grown. Other faces, endings or oxygen contents can give very different values."], "substrate": {"formula": "La2O3", "space_group": "Ia-3", "lattice_lengths_A": [11.335, 11.335, 11.335], "face": "(110)", "cells_in_the_ending": 1, "outer_planes_before_relaxing": "LaO₃, La₃O₃ at 0.4 Å, La₃O₄ at 2.2 Å, LaO₂ at 2.5 Å", "on_the_relaxed_bare_face": "each element's outermost atom lies at a depth of 0.0 Å for O and 0.1 Å for La", "hse06_gap_eV": 4.91, "r2scan_rvv10_gap_without_spin_orbit_coupling_eV": 3.78, "spin_orbit_coupling_included": true, "bare_ionisation_energy_eV": 5.17, "bare_electron_affinity_eV": 0.26}, "film": {"formula": "MoP", "space_group": "P-6m2", "lattice_lengths_A": [3.229, 3.229, 3.18], "face": "(10-10)", "cells_in_the_ending": 1, "outer_planes_before_relaxing": "P, Mo at 0.9 Å, P at 2.8 Å", "on_the_relaxed_bare_face": "each element's outermost atom lies at a depth of 0.0 Å for P and 1.1 Å for Mo", "note": "The lattice lengths are the unstrained crystal's, and the bare levels the strained film's.", "bare_work_function_eV": 5.4}, "fit": "9 cells of MoP(10-10) on 1 of La₂O₃(110), with [1-210] along [1-1-1], in 90.8 Å² and 190 atoms; the film is strained by +1.3% and −3.0% in the plane and +1.0% along its normal", "values": {"electron_barrier_eV": 2.08, "hole_barrier_eV": 2.83, "work_of_separation_J_per_m2": 1.16, "shortest_distance_across_A": 1.61, "interface_dipole_eV": 3.07}, "standard_errors": {}, "definitions": {"electron_barrier_eV": "The substrate's conduction edge less the Fermi level.", "hole_barrier_eV": "The Fermi level less the substrate's valence edge.", "work_of_separation_J_per_m2": "The energy to part the interface into two relaxed slabs, with the film still strained.", "shortest_distance_across_A": "The shortest distance between an atom of the substrate and one of the film.", "interface_dipole_eV": "How far joining raises the film's levels against the substrate's, from where a common vacuum level puts them."}, "search": ["the learned potential PET-MAD, with D3's dispersion, relaxed 32 placings of 2 pairs of endings, and has a work of separation of 1.54 J/m² for this one", "La₂O₃ ends, before relaxing and in one cell of its face, in LaO₃, La₃O₃ at 0.4 Å, La₃O₄ at 2.2 Å, LaO₂ at 2.5 Å", "MoP ends, before relaxing and in one cell of its face, in P, Mo at 0.9 Å, P at 2.8 Å"], "other_endings": ["in the same DFT with La₂O₃ ending in La₃O₄, LaO₂ at 0.4 Å, LaO₃ at 2.0 Å, La₃O₃ at 2.4 Å, which ranks 0.15 J/m² behind: electron barrier 3.06 eV, hole barrier 1.85 eV, dipole +2.21 eV and work of separation 1.01 J/m², with a bare ionisation energy of 5.04 eV for La₂O₃ and P–O nearest across (its joined cell's furthest atom, of O, moved 1.01 Å)"], "bonding": "shortest distance across 1.61 Å (P–O, the film's atom first); contacts within 1.17 times their covalent radii and 0.7 Å of both atoms' shortest: P–O 2.2 per nm² at 1.61 Å, P–La 9.9 per nm² at 2.98–3.63 Å, Mo–La 2.2 per nm² at 3.51–3.63 Å", "structure": {"cell_A": [[9.816, 0.0, 0.0], [-3.272, 9.255, 0.0], [0.0, 0.0, 46.08]], "symbols": "La O O O La La O O O La O La O O La La O O La O La O O O La La O O O La O La O O La La O O La O La O O O La La O O O La O La O O La La O O La O La O O O La La O O O La O La O O La La O O La O La O O O La La O O O La O La O O La La O O La O Mo P Mo P Mo P Mo P Mo P Mo P Mo P Mo P Mo P Mo P Mo P Mo P Mo P Mo P Mo P Mo P Mo P Mo P Mo P Mo P Mo P Mo P Mo P Mo P Mo P Mo P Mo P Mo P Mo P Mo P Mo P Mo P Mo P Mo P Mo P Mo P Mo P Mo P Mo P Mo P Mo P Mo P Mo P Mo P Mo P", "substrate_atoms": 100, "positions_from_the_learned_potential_A": [[1.87, 5.61, 6.72], [5.87, 8.56, 6.82], [5.57, 0.93, 6.77], [4.21, 5.54, 6.9], [4.71, 3.2, 6.96], [-1.84, 7.83, 6.93], [6.94, 3.51, 7.22], [2.18, 3.46, 7.13], [-0.43, 5.98, 7.01], [7.86, 1.27, 7.12], [-0.83, 9.18, 8.44], [4.75, 7.07, 8.52], [2.24, 6.88, 8.6], [-0.58, 2.4, 8.75], [-1.57, 4.6, 8.74], [1.6, 9.25, 8.79], [7.16, 6.83, 8.84], [4.27, 2.35, 9.07], [1.77, 2.19, 9.06], [7.27, 0.12, 9.09], [-1.45, 7.96, 10.63], [7.11, 3.47, 10.67], [4.34, 5.98, 10.66], [-0.54, 5.66, 10.78], [1.82, 6.04, 10.83], [8.34, 1.43, 10.83], [2.22, 3.69, 10.9], [0.87, 8.36, 10.97], [0.89, 0.88, 10.98], [4.74, 3.62, 11.04], [4.17, 9.25, 12.51], [7.99, 4.76, 12.58], [-2.49, 7.17, 12.6], [4.06, 2.02, 12.72], [4.91, 6.94, 12.81], [1.64, 2.31, 12.81], [-0.78, 2.61, 12.9], [2.49, 6.72, 13.02], [1.82, 9.12, 13.04], [5.65, 4.64, 13.11], [8.37, 1.02, 14.59], [2.38, 3.73, 14.66], [-0.9, 5.52, 14.67], [1.04, 0.95, 14.75], [-1.82, 7.83, 14.82], [4.72, 3.21, 14.82], [0.55, 8.24, 14.88], [5.5, 7.94, 14.96], [5.99, 1.17, 14.97], [1.45, 5.92, 15.04], [5.76, 4.56, 16.52], [1.45, 2.45, 16.59], [8.77, 2.27, 16.61], [2.72, 7.07, 16.73], [4.91, 0.0, 16.82], [-1.64, 4.63, 16.82], [3.82, 2.18, 16.91], [-2.23, 6.98, 17.03], [5.09, 6.81, 17.05], [0.78, 4.7, 17.12], [5.09, 3.34, 18.6], [0.55, 8.09, 18.67], [1.04, 1.32, 18.68], [5.99, 1.01, 18.76], [8.37, 1.42, 18.82], [1.82, 6.05, 18.82], [5.5, 8.3, 18.89], [7.44, 3.73, 18.97], [4.17, 5.53, 18.98], [-1.82, 8.23, 19.05], [0.86, 4.61, 20.5], [4.73, 0.13, 20.6], [4.01, 2.48, 20.52], [7.31, 6.64, 20.74], [1.63, 2.3, 20.87], [4.9, 6.98, 20.83], [2.52, 7.23, 20.83], [8.97, 2.06, 21.04], [-1.45, 4.51, 21.06], [-0.94, 9.21, 21.09], [1.86, 5.68, 22.55], [5.64, 8.36, 22.86], [5.79, 0.92, 22.57], [4.41, 5.64, 22.73], [4.83, 3.26, 22.74], [-1.81, 7.88, 22.83], [7.22, 3.7, 23.0], [2.37, 3.4, 22.85], [-0.53, 5.88, 23.0], [8.07, 1.35, 23.13], [2.48, 0.15, 24.08], [4.64, 7.07, 24.58], [2.46, 7.25, 24.1], [-0.2, 2.68, 24.16], [-1.27, 4.57, 24.8], [4.76, 0.01, 24.66], [6.98, 6.55, 25.5], [4.32, 2.29, 24.63], [1.99, 2.23, 24.91], [7.12, 0.34, 25.5], [1.99, 5.12, 39.36], [3.62, 3.58, 38.63], [3.63, 5.12, 36.72], [5.27, 3.57, 35.78], [1.99, 5.12, 33.9], [3.63, 3.57, 32.96], [3.63, 5.12, 31.09], [5.26, 3.57, 30.14], [5.29, 5.11, 28.3], [3.61, 3.61, 27.3], [-1.28, 5.12, 39.36], [0.35, 3.58, 38.63], [0.36, 5.12, 36.72], [1.99, 3.57, 35.78], [-1.28, 5.12, 33.9], [0.36, 3.57, 32.96], [0.35, 5.13, 31.1], [1.98, 3.59, 30.19], [1.97, 5.12, 28.35], [0.35, 3.6, 27.32], [5.26, 5.12, 39.36], [6.9, 3.58, 38.63], [6.9, 5.12, 36.72], [8.54, 3.57, 35.78], [5.26, 5.12, 33.9], [6.9, 3.57, 32.96], [6.9, 5.12, 31.08], [8.53, 3.57, 30.16], [-1.3, 5.12, 28.33], [6.9, 3.56, 27.2], [1.99, 2.03, 39.36], [3.62, 0.49, 38.63], [3.63, 2.03, 36.72], [5.27, 0.49, 35.78], [1.99, 2.03, 33.9], [3.63, 0.49, 32.96], [3.63, 2.03, 31.1], [5.27, 0.49, 30.13], [5.29, 2.02, 28.29], [3.57, 0.52, 27.36], [8.53, 2.03, 39.36], [0.35, 0.49, 38.63], [0.36, 2.03, 36.72], [1.99, 0.49, 35.78], [8.54, 2.03, 33.9], [0.36, 0.49, 32.96], [0.35, 2.03, 31.1], [1.98, 0.48, 30.17], [1.97, 2.05, 28.38], [0.37, 0.51, 27.2], [5.26, 2.03, 39.36], [6.9, 0.49, 38.63], [6.9, 2.03, 36.72], [8.54, 0.49, 35.78], [5.26, 2.03, 33.9], [6.9, 0.49, 32.96], [6.9, 2.03, 31.08], [8.53, 0.48, 30.13], [8.54, 2.03, 28.3], [6.98, 0.45, 27.13], [-1.28, 8.2, 39.36], [0.35, 6.66, 38.63], [0.36, 8.2, 36.72], [1.99, 6.66, 35.78], [-1.28, 8.2, 33.9], [0.36, 6.66, 32.96], [0.35, 8.21, 31.09], [1.99, 6.68, 30.16], [1.99, 8.21, 28.3], [0.34, 6.66, 27.19], [5.26, 8.2, 39.36], [6.9, 6.66, 38.63], [6.9, 8.2, 36.72], [-1.28, 6.66, 35.78], [5.26, 8.2, 33.9], [6.9, 6.66, 32.96], [6.89, 8.2, 31.09], [-1.29, 6.67, 30.15], [-1.31, 8.2, 28.31], [6.94, 6.64, 27.13], [1.99, 8.2, 39.36], [3.62, 6.66, 38.63], [3.63, 8.2, 36.72], [5.27, 6.66, 35.78], [1.99, 8.2, 33.9], [3.63, 6.66, 32.96], [3.63, 8.2, 31.08], [5.27, 6.65, 30.14], [5.3, 8.18, 28.28], [3.61, 6.64, 27.32]], "relaxed_positions_A": [[1.87, 5.61, 6.72], [5.87, 8.56, 6.82], [5.57, 0.93, 6.77], [4.21, 5.54, 6.9], [4.71, 3.2, 6.96], [-1.84, 7.83, 6.93], [6.94, 3.51, 7.22], [2.18, 3.46, 7.13], [-0.43, 5.98, 7.01], [7.86, 1.27, 7.12], [-0.83, 9.18, 8.44], [4.75, 7.07, 8.52], [2.24, 6.88, 8.6], [-0.58, 2.4, 8.75], [-1.57, 4.6, 8.74], [1.6, 9.25, 8.79], [7.16, 6.83, 8.84], [4.27, 2.35, 9.07], [1.77, 2.19, 9.06], [7.27, 0.12, 9.09], [-1.45, 7.96, 10.63], [7.11, 3.47, 10.67], [4.34, 5.98, 10.66], [-0.54, 5.66, 10.78], [1.82, 6.04, 10.83], [8.34, 1.43, 10.83], [2.22, 3.69, 10.9], [0.87, 8.36, 10.97], [0.89, 0.88, 10.98], [4.74, 3.62, 11.04], [4.17, 9.25, 12.51], [7.99, 4.76, 12.58], [-2.49, 7.17, 12.6], [4.06, 2.02, 12.72], [4.91, 6.94, 12.81], [1.64, 2.31, 12.81], [-0.78, 2.61, 12.9], [2.49, 6.72, 13.02], [1.82, 9.12, 13.04], [5.65, 4.64, 13.11], [8.37, 1.02, 14.59], [2.38, 3.73, 14.66], [-0.9, 5.52, 14.67], [1.04, 0.95, 14.75], [-1.82, 7.83, 14.82], [4.72, 3.21, 14.82], [0.55, 8.24, 14.88], [5.5, 7.94, 14.96], [5.99, 1.17, 14.97], [1.45, 5.92, 15.04], [5.76, 4.56, 16.52], [1.45, 2.45, 16.59], [8.77, 2.27, 16.61], [2.72, 7.07, 16.73], [4.91, 0.0, 16.82], [-1.64, 4.63, 16.82], [3.82, 2.18, 16.91], [-2.23, 6.98, 17.03], [5.09, 6.81, 17.05], [0.78, 4.7, 17.12], [5.09, 3.34, 18.6], [0.55, 8.09, 18.67], [1.04, 1.32, 18.68], [5.99, 1.01, 18.76], [8.37, 1.42, 18.82], [1.82, 6.05, 18.82], [5.5, 8.3, 18.89], [7.44, 3.73, 18.97], [4.17, 5.53, 18.98], [-1.82, 8.23, 19.05], [0.85, 4.61, 20.52], [4.73, 0.14, 20.59], [4.02, 2.49, 20.56], [7.31, 6.65, 20.76], [1.63, 2.3, 20.87], [4.9, 6.98, 20.82], [2.51, 7.23, 20.85], [8.97, 2.05, 21.06], [-1.45, 4.5, 21.06], [-0.94, 9.21, 21.11], [1.86, 5.68, 22.56], [5.63, 8.35, 22.87], [5.77, 0.91, 22.61], [4.4, 5.63, 22.76], [4.81, 3.25, 22.77], [-1.82, 7.88, 22.83], [7.21, 3.7, 23.02], [2.36, 3.4, 22.88], [-0.54, 5.89, 23.04], [8.06, 1.35, 23.12], [2.46, 0.15, 24.14], [4.63, 7.06, 24.58], [2.45, 7.24, 24.15], [-0.22, 2.68, 24.19], [-1.31, 4.56, 24.8], [4.74, 0.02, 24.67], [6.96, 6.55, 25.59], [4.3, 2.29, 24.7], [1.98, 2.23, 24.93], [7.09, 0.36, 25.61], [1.99, 5.11, 39.44], [3.63, 3.57, 38.72], [3.63, 5.11, 36.8], [5.27, 3.57, 35.87], [1.99, 5.11, 33.98], [3.63, 3.57, 33.04], [3.63, 5.11, 31.16], [5.28, 3.56, 30.23], [5.29, 5.1, 28.37], [3.62, 3.58, 27.4], [-1.28, 5.11, 39.44], [0.35, 3.57, 38.72], [0.36, 5.11, 36.8], [2.0, 3.57, 35.87], [-1.28, 5.11, 33.98], [0.36, 3.57, 33.04], [0.35, 5.12, 31.17], [1.99, 3.58, 30.26], [1.97, 5.13, 28.39], [0.35, 3.6, 27.36], [5.26, 5.11, 39.44], [6.9, 3.57, 38.72], [6.9, 5.11, 36.8], [8.54, 3.57, 35.87], [5.27, 5.11, 33.98], [6.9, 3.57, 33.04], [6.9, 5.11, 31.16], [8.53, 3.56, 30.23], [-1.29, 5.12, 28.39], [6.91, 3.56, 27.29], [1.99, 2.03, 39.44], [3.63, 0.49, 38.72], [3.63, 2.03, 36.8], [5.27, 0.48, 35.87], [1.99, 2.03, 33.98], [3.63, 0.48, 33.04], [3.63, 2.03, 31.16], [5.27, 0.48, 30.22], [5.29, 2.02, 28.37], [3.59, 0.52, 27.42], [8.53, 2.03, 39.44], [0.35, 0.49, 38.72], [0.36, 2.03, 36.8], [2.0, 0.48, 35.87], [8.54, 2.03, 33.98], [0.36, 0.48, 33.04], [0.35, 2.02, 31.17], [1.98, 0.48, 30.24], [1.98, 2.03, 28.44], [0.36, 0.5, 27.24], [5.26, 2.03, 39.44], [6.9, 0.49, 38.72], [6.9, 2.03, 36.8], [8.54, 0.48, 35.87], [5.27, 2.03, 33.98], [6.9, 0.48, 33.04], [6.91, 2.02, 31.16], [8.54, 0.48, 30.21], [8.55, 2.03, 28.35], [7.0, 0.41, 27.21], [-1.28, 8.2, 39.44], [0.35, 6.66, 38.72], [0.36, 8.2, 36.8], [2.0, 6.65, 35.87], [-1.28, 8.2, 33.98], [0.36, 6.65, 33.04], [0.35, 8.2, 31.17], [1.99, 6.67, 30.23], [2.0, 8.2, 28.36], [0.34, 6.66, 27.25], [5.26, 8.2, 39.44], [6.9, 6.66, 38.72], [6.9, 8.2, 36.8], [-1.28, 6.65, 35.87], [5.27, 8.2, 33.98], [6.9, 6.65, 33.04], [6.9, 8.2, 31.17], [-1.28, 6.67, 30.22], [-1.3, 8.2, 28.35], [6.92, 6.64, 27.2], [1.99, 8.2, 39.44], [3.63, 6.66, 38.72], [3.63, 8.2, 36.8], [5.27, 6.65, 35.87], [1.99, 8.2, 33.98], [3.63, 6.65, 33.04], [3.64, 8.2, 31.16], [5.27, 6.65, 30.22], [5.31, 8.17, 28.36], [3.62, 6.63, 27.36]], "largest_force_eV_per_A": 0.032}, "run_times": ["structure search with the learned potential PET-MAD and D3 (190 atoms): 515 s on 16 vCPUs (AMD EPYC).", "r²SCAN+rVV10 potentials and edges of a bulk crystal in our DFT code (40 atoms): 14 s on 16 vCPUs (AMD EPYC).", "HSE06 band edges of a bulk crystal in our DFT code (40 atoms): 18 s on 60 vCPUs (AMD EPYC).", "r²SCAN+rVV10 relaxation of a slab in our DFT code, 5 runs (90 to 190 atoms): 83 to 1,352 s each on 16 vCPUs (AMD EPYC, Intel Xeon).", "r²SCAN+rVV10 single point of a slab in our DFT code, 2 runs (190 atoms): 301 to 566 s each on 60 vCPUs (Intel Xeon).", "r²SCAN+rVV10 single point of a slab in our DFT code, 3 runs (90 to 100 atoms): 95 to 215 s each on 16 vCPUs (AMD EPYC, Intel Xeon)."]}